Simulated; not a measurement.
{"material": "I4/mmm Hf₃Te₂(001) on Pbca HfO₂(010)", "family": "metals on semiconductors and insulators", "design": {"substrate": "HfO2 Pbca", "film": "Hf3Te2", "fit": 1}, "method": "One abrupt interface between two stoichiometric slabs in vacuum, at 0 K, with the film strained to the substrate. Indices are on the axes of each space group's standard setting. Each crystal was relaxed beforehand in r²SCAN+rVV10 in VASP. The learned potential PET-MAD ranked its faces and endings, and with D3 chose the arrangement, and but for magnetic metals and some other magnets set the film's thinning and inner displacements and each slab's far face, which DFT holds as they are. r²SCAN+rVV10 in our DFT code (PAW, 480 eV, dipole correction) relaxed up to 6 Å on each side of the interface, and the same atoms of each slab alone, for up to three pairs of endings. The values are those of the pair with the highest work of separation less the cost of its two cuts, which is the potential's less what the bare slabs gain in DFT. Band edges are those of the unstrained bulk crystals in HSE06, plus any spin–orbit shift from r²SCAN in VASP, lined up by the atoms' potentials in each slab's middle, and followed to the interface along any field there.", "check_against_measurements": {"summary": "The barriers were compared with published measurements on 249 pairs, whatever face was measured and with a pair's two barriers related by its measured gap, and were 0.45 eV off for electrons and 0.53 for holes (root mean square), with the largest misses on wide gaps. Their differences between two substrates under one metal beat predicting none, though for electrons only narrowly without the gaps of over 5 eV, but those between two metals on one substrate didn't: they were 0.44 eV off against 0.38, though 70% of those measured at 0.2 eV or more had the right sign. The works were compared with those of 62 pairs, mostly from liquid drops on ceramics or glass and then raised by 28% (the median by which the solid metals' calculated surface energies exceed their liquids' measured surface tensions), and were 0.76 J/m² too high on average, most of all on nitrides, SiC and diamond, and their differences were worse than predicting none (1.04 against 0.54 J/m²). The dipole is unchecked. Where two metals' barriers were calculated to differ by 0.65 eV or more, the measured difference was typically a third of that, so a ranking of metals is the calculation's, and may not hold in real contacts. The 25 electron barriers that were calculated at 0.6 eV or less, with 1.5 eV or more for holes, were 0.5 eV too low on average. About a fifth of the library was added after this comparison: most of its magnets, ordered alloys and semimetals, every crystal of over 24 atoms, and those with Pr, Nd or a noble gas. Eleven electron barriers with those metals, seven of them Cr's, were then 0.77 eV off, or 0.43 without Cr on BN, which was 2.2 eV too low. Three more were stopped unfinished.", "properties": {"electron barrier": {"bar": "missed, with an error in a change of substrate of 0.63 eV, against a bar of 0.40 and 1.31 for predicting no change", "least_change_taken_as_resolved": "0.65 eV"}, "hole barrier": {"bar": "missed, with an error in a change of substrate of 0.80 eV, against a bar of 0.40 and 1.71 for predicting no change", "least_change_taken_as_resolved": "0.8 eV"}}, "failed": {"a barrier's change between two metals on one substrate": "an error of 0.44 eV, against a bar of 0.40 and 0.38 for predicting no change", "work of separation": "an error in a change of 1.04 J/m², against a bar of 0.45 and 0.54 for predicting no change"}}, "warnings": ["Nothing tests how far the two crystals would react in time, or whether this interface could be grown. Other faces, endings or oxygen contents can give very different values."], "caution": "Some of these results are doubtful; see the notes after them.", "substrate": {"formula": "HfO2", "space_group": "Pbca", "lattice_lengths_A": [5.037, 9.968, 5.214], "face": "(010)", "cells_in_the_ending": 1, "outer_planes_before_relaxing": "O₂, Hf₂ at 0.9 Å, O₂ at 1.8 Å, O₂ at 2.3 Å", "on_the_relaxed_bare_face": "each element's outermost atom lies at a depth of 0.0 Å for O and 1.0 Å for Hf", "hse06_gap_eV": 6.01, "r2scan_rvv10_gap_without_spin_orbit_coupling_eV": 4.88, "spin_orbit_coupling_included": true, "bare_ionisation_energy_eV": 8.65, "bare_electron_affinity_eV": 2.64}, "film": {"formula": "Hf3Te2", "space_group": "I4/mmm", "lattice_lengths_A": [3.68, 3.68, 18.276], "face": "(001)", "cells_in_the_ending": 1, "outer_planes_before_relaxing": "Te, Hf at 1.3 Å", "on_the_relaxed_bare_face": "each element's outermost atom lies at a depth of 0.0 Å for Te and 1.4 Å for Hf", "note": "The lattice lengths are the unstrained crystal's, and the bare levels the strained film's.", "bare_work_function_eV": 4.1}, "fit": "2 cells of Hf₃Te₂(001) on 1 of HfO₂(010), with [110] along [100], in 26.3 Å² and 68 atoms; the film is strained by +0.2% and −3.2% in the plane and +1.2% along its normal", "values": {"electron_barrier_eV": 2.42, "hole_barrier_eV": 3.59, "work_of_separation_J_per_m2": 0.5, "shortest_distance_across_A": 3.07, "interface_dipole_eV": -0.96}, "standard_errors": {}, "definitions": {"electron_barrier_eV": "The substrate's conduction edge less the Fermi level.", "hole_barrier_eV": "The Fermi level less the substrate's valence edge.", "work_of_separation_J_per_m2": "The energy to part the interface into two relaxed slabs, with the film still strained.", "shortest_distance_across_A": "The shortest distance between an atom of the substrate and one of the film.", "interface_dipole_eV": "How far joining raises the film's levels against the substrate's, from where a common vacuum level puts them."}, "search": ["the learned potential PET-MAD, with D3's dispersion, relaxed 32 placings, and has a work of separation of 0.64 J/m² for this one", "HfO₂ ends, before relaxing and in one cell of its face, in O₂, Hf₂ at 0.9 Å, O₂ at 1.8 Å, O₂ at 2.3 Å", "Hf₃Te₂ ends, before relaxing and in one cell of its face, in Te, Hf at 1.3 Å"], "other_endings": [], "bonding": "shortest distance across 3.07 Å (Te–O, the film's atom first); contacts within 1.17 times their covalent radii and 0.7 Å of both atoms' shortest: Te–Hf 7.6 per nm² at 3.42 Å", "structure": {"cell_A": [[5.037, 0.0, 0.0], [0.0, 5.214, 0.0], [0.0, 0.0, 50.4]], "symbols": "O O Hf Hf O O O O Hf Hf O O O O Hf Hf O O O O Hf Hf O O O O Hf Hf O O O O Hf Hf O O O O Hf Hf O O O O Hf Hf O O Te Hf Hf Hf Te Te Hf Hf Hf Te Te Hf Hf Hf Te Te Hf Hf Hf Te", "substrate_atoms": 48, "positions_from_the_learned_potential_A": [[4.57, 4.41, 6.82], [2.06, 3.42, 6.82], [3.69, 2.94, 7.83], [1.17, 4.88, 7.83], [2.49, 1.2, 8.63], [5.0, 1.41, 8.63], [2.56, 3.92, 9.25], [0.04, 3.9, 9.25], [1.27, 2.38, 10.08], [3.79, 0.23, 10.08], [0.63, 0.66, 11.02], [3.15, 1.95, 11.03], [3.17, 4.57, 11.84], [0.65, 3.25, 11.84], [3.81, 2.79, 12.78], [1.29, 5.03, 12.78], [5.02, 1.24, 13.7], [2.51, 1.36, 13.7], [0.01, 3.97, 14.16], [2.53, 3.85, 14.16], [1.23, 2.42, 15.08], [3.75, 0.18, 15.08], [1.86, 0.64, 16.01], [4.37, 1.96, 16.01], [4.37, 4.57, 16.83], [1.86, 3.25, 16.83], [3.75, 2.79, 17.77], [1.23, 5.03, 17.77], [2.53, 1.24, 18.68], [0.01, 1.36, 18.68], [2.51, 3.97, 19.15], [5.02, 3.85, 19.15], [1.29, 2.42, 20.06], [3.81, 0.18, 20.06], [0.65, 0.65, 21.01], [3.16, 1.96, 21.02], [3.15, 4.56, 21.83], [0.63, 3.26, 21.83], [3.79, 2.83, 22.76], [1.27, 4.99, 22.75], [0.04, 1.3, 23.62], [2.56, 1.31, 23.62], [5.0, 4.02, 24.21], [2.49, 3.8, 24.21], [1.18, 2.29, 25.02], [3.69, 0.31, 25.02], [2.0, 0.73, 25.99], [4.52, 1.88, 26.0], [2.05, 0.0, 43.58], [2.05, 2.61, 42.24], [2.06, 0.0, 40.54], [2.06, 2.61, 38.82], [2.05, 0.0, 37.48], [2.05, 2.61, 34.38], [2.05, 0.0, 33.04], [2.06, 2.64, 31.33], [2.06, 0.04, 29.61], [2.07, 2.66, 28.29], [4.57, 2.61, 43.58], [4.57, 0.0, 42.24], [4.57, 2.61, 40.54], [4.57, 0.0, 38.82], [4.57, 2.61, 37.48], [4.57, 0.0, 34.38], [4.57, 2.61, 33.04], [4.57, 5.19, 31.33], [4.58, 2.57, 29.61], [4.59, 5.16, 28.29]], "relaxed_positions_A": [[4.57, 4.41, 6.82], [2.06, 3.42, 6.82], [3.69, 2.94, 7.83], [1.17, 4.88, 7.83], [2.49, 1.2, 8.63], [5.0, 1.41, 8.63], [2.56, 3.92, 9.25], [0.04, 3.9, 9.25], [1.27, 2.38, 10.08], [3.79, 0.23, 10.08], [0.63, 0.66, 11.02], [3.15, 1.95, 11.03], [3.17, 4.57, 11.84], [0.65, 3.25, 11.84], [3.81, 2.79, 12.78], [1.29, 5.03, 12.78], [5.02, 1.24, 13.7], [2.51, 1.36, 13.7], [0.01, 3.97, 14.16], [2.53, 3.85, 14.16], [1.23, 2.42, 15.08], [3.75, 0.18, 15.08], [1.86, 0.64, 16.01], [4.37, 1.96, 16.01], [4.37, 4.57, 16.83], [1.86, 3.25, 16.83], [3.75, 2.79, 17.77], [1.23, 5.03, 17.77], [2.53, 1.24, 18.68], [0.01, 1.36, 18.68], [2.51, 3.97, 19.15], [5.02, 3.85, 19.15], [1.29, 2.42, 20.06], [3.81, 0.18, 20.06], [0.67, 0.64, 20.99], [3.18, 1.97, 20.99], [3.17, 4.56, 21.81], [0.65, 3.26, 21.81], [3.8, 2.83, 22.75], [1.28, 4.99, 22.75], [0.05, 1.29, 23.59], [2.57, 1.31, 23.59], [5.02, 4.03, 24.18], [2.5, 3.79, 24.18], [1.19, 2.29, 25.02], [3.71, 0.32, 25.02], [1.98, 0.7, 25.94], [4.5, 1.9, 25.94], [1.99, -0.0, 43.69], [1.99, 2.61, 42.34], [1.99, -0.0, 40.65], [1.99, 2.61, 38.93], [1.99, -0.0, 37.59], [1.99, 2.61, 34.48], [1.99, 0.0, 33.15], [1.98, 2.63, 31.4], [1.99, 0.03, 29.65], [2.0, 2.65, 28.33], [4.51, 2.6, 43.69], [4.51, -0.0, 42.34], [4.51, 2.6, 40.65], [4.51, 0.0, 38.93], [4.51, 2.61, 37.59], [4.51, -0.0, 34.48], [4.51, 2.61, 33.15], [4.5, 5.19, 31.4], [4.51, 2.57, 29.65], [4.51, 5.17, 28.33]], "largest_force_eV_per_A": 0.015}, "notes_on_the_results": {"known_limit": "Against measurements of liquid metals on crystals with a gap, this method's works of separation did worse than predicting no change. They are those of ideal, clean faces, and can be many times the measured ones, above all on diamond, SiC and nitrides. "}, "run_times": ["structure search with the learned potential PET-MAD and D3 (68 atoms): 103 s on 16 vCPUs (Intel Xeon).", "r²SCAN+rVV10 potentials and edges of a bulk crystal in our DFT code (24 atoms): 12 s on 16 vCPUs (Intel Xeon).", "HSE06 band edges of a bulk crystal in our DFT code (24 atoms): 25 s on 60 vCPUs (AMD EPYC).", "r²SCAN+rVV10 relaxation of a slab in our DFT code, 3 runs (20 to 68 atoms): 52 to 666 s each on 16 vCPUs (AMD EPYC, Intel Xeon).", "r²SCAN+rVV10 single point of a slab in our DFT code, 3 runs (20 to 68 atoms): 46 to 171 s each on 16 vCPUs (AMD EPYC, Intel Xeon)."]}